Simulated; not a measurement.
{"material": "Fddd TiGe₂(010) on R-3 MgPdF₆(0001)", "family": "metals on semiconductors and insulators", "design": {"substrate": "MgPdF6", "film": "TiGe2", "fit": 1}, "method": "One abrupt interface between two stoichiometric slabs in vacuum, at 0 K, with the film strained to the substrate. Indices are on the axes of each space group's standard setting. Each crystal was relaxed beforehand in r²SCAN+rVV10 in VASP. The learned potential PET-MAD ranked its faces and endings, and with D3 chose the arrangement, and but for magnetic metals and some other magnets set the film's thinning and inner displacements and each slab's far face, which DFT holds as they are. r²SCAN+rVV10 in our DFT code (PAW, 480 eV, dipole correction) relaxed up to 6 Å on each side of the interface, and the same atoms of each slab alone, for up to three pairs of endings. The values are those of the pair with the highest work of separation less the cost of its two cuts, which is the potential's less what the bare slabs gain in DFT. Band edges are those of the unstrained bulk crystals in HSE06, plus any spin–orbit shift from r²SCAN in VASP, lined up by the atoms' potentials in each slab's middle, and followed to the interface along any field there.", "check_against_measurements": {"summary": "The barriers were compared with published measurements on 249 pairs, whatever face was measured and with a pair's two barriers related by its measured gap, and were 0.45 eV off for electrons and 0.53 for holes (root mean square), with the largest misses on wide gaps. Their differences between two substrates under one metal beat predicting none, though for electrons only narrowly without the gaps of over 5 eV, but those between two metals on one substrate didn't: they were 0.44 eV off against 0.38, though 70% of those measured at 0.2 eV or more had the right sign. The works were compared with those of 62 pairs, mostly from liquid drops on ceramics or glass and then raised by 28% (the median by which the solid metals' calculated surface energies exceed their liquids' measured surface tensions), and were 0.76 J/m² too high on average, most of all on nitrides, SiC and diamond, and their differences were worse than predicting none (1.04 against 0.54 J/m²). The dipole is unchecked. Where two metals' barriers were calculated to differ by 0.65 eV or more, the measured difference was typically a third of that, so a ranking of metals is the calculation's, and may not hold in real contacts. The 25 electron barriers that were calculated at 0.6 eV or less, with 1.5 eV or more for holes, were 0.5 eV too low on average. About a fifth of the library was added after this comparison: most of its magnets, ordered alloys and semimetals, every crystal of over 24 atoms, and those with Pr, Nd or a noble gas. Eleven electron barriers with those metals, seven of them Cr's, were then 0.77 eV off, or 0.43 without Cr on BN, which was 2.2 eV too low. Three more were stopped unfinished.", "properties": {"electron barrier": {"bar": "missed, with an error in a change of substrate of 0.63 eV, against a bar of 0.40 and 1.31 for predicting no change", "least_change_taken_as_resolved": "0.65 eV"}, "hole barrier": {"bar": "missed, with an error in a change of substrate of 0.80 eV, against a bar of 0.40 and 1.71 for predicting no change", "least_change_taken_as_resolved": "0.8 eV"}}, "failed": {"a barrier's change between two metals on one substrate": "an error of 0.44 eV, against a bar of 0.40 and 0.38 for predicting no change", "work of separation": "an error in a change of 1.04 J/m², against a bar of 0.45 and 0.54 for predicting no change"}}, "known_limit": "Against measurements of liquid metals on crystals with a gap, this method's works of separation did worse than predicting no change. They are those of ideal, clean faces, and can be many times the measured ones, above all on diamond, SiC and nitrides. Our DFT code often warns that a k-mesh, which is shifted off Γ, lacks the crystal's symmetry. For 107 bulk crystals with that warning, the HSE06 gaps were within 0.1 eV of VASP's. Its effect on the slabs is untested.", "warnings": ["Nothing tests how far the two crystals would react in time, or whether this interface could be grown. Other faces, endings or oxygen contents can give very different values."], "caution": "Some of these results are doubtful; see the notes after them.", "substrate": {"formula": "MgPdF6", "space_group": "R-3", "lattice_lengths_A": [4.859, 4.859, 13.521], "face": "(0001)", "cells_in_the_ending": 2, "outer_planes_before_relaxing": "Mg, F₆ at 1.1 Å, Pd₂ at 2.3 Å", "on_the_relaxed_bare_face": "each element's outermost atom lies at a depth of 0.0 Å for F, 1.0 Å for Mg and 1.2 Å for Pd", "hse06_gap_eV": 4.24, "r2scan_rvv10_gap_without_spin_orbit_coupling_eV": 2.47, "spin_orbit_coupling_included": true, "bare_ionisation_energy_eV": 11.91, "bare_electron_affinity_eV": 7.67}, "film": {"formula": "TiGe2", "space_group": "Fddd", "lattice_lengths_A": [5.016, 8.589, 8.74], "face": "(010)", "cells_in_the_ending": 1, "outer_planes_before_relaxing": "Ge, Ti at 0.7 Å, Ge at 1.4 Å, Ge at 2.1 Å", "on_the_relaxed_bare_face": "each element's outermost atom lies at a depth of 0.0 Å for Ge and 0.8 Å for Ti", "note": "The lattice lengths are the unstrained crystal's, and the bare levels the strained film's.", "bare_work_function_eV": 4.67}, "fit": "2 cells of TiGe₂(010) on 2 of MgPdF₆(0001), with [100] along [11-20], in 40.9 Å² and 100 atoms; the film is strained by −3.1% and −3.7% in the plane and +1.9% along its normal", "values": {"electron_barrier_eV": 1.3, "hole_barrier_eV": 2.94, "work_of_separation_J_per_m2": 2.63, "shortest_distance_across_A": 1.8, "interface_dipole_eV": -4.31}, "standard_errors": {}, "definitions": {"electron_barrier_eV": "The substrate's conduction edge less the Fermi level.", "hole_barrier_eV": "The Fermi level less the substrate's valence edge.", "work_of_separation_J_per_m2": "The energy to part the interface into two relaxed slabs, with the film still strained.", "shortest_distance_across_A": "The shortest distance between an atom of the substrate and one of the film.", "interface_dipole_eV": "How far joining raises the film's levels against the substrate's, from where a common vacuum level puts them."}, "search": ["the learned potential PET-MAD, with D3's dispersion, relaxed 32 placings, and has a work of separation of 2.89 J/m² for this one", "MgPdF₆(0001) is made neutral by a partly filled outer plane, and ends, before relaxing and in 2 cells of its face, in Mg, F₆ at 1.1 Å, Pd₂ at 2.3 Å", "TiGe₂ ends, before relaxing and in one cell of its face, in Ge, Ti at 0.7 Å, Ge at 1.4 Å, Ge at 2.1 Å"], "other_endings": [], "bonding": "shortest distance across 1.80 Å (Ti–F, the film's atom first); contacts within 1.17 times their covalent radii and 0.7 Å of both atoms' shortest: Ti–F 4.9 per nm² at 1.80–1.83 Å, Ge–F 4.9 per nm² at 1.83–1.99 Å", "structure": {"cell_A": [[-2.43, 4.208, 0.0], [-7.288, -4.208, 0.0], [0.0, 0.0, 44.8]], "symbols": "Mg F F F F F F Pd Pd F F F F F F Mg Mg F F F F F F Pd Pd F F F F F F Mg Mg F F F F F F Pd Pd F F F F F F Mg Mg F F F F F F Pd Pd F F F F F F Mg Ge Ti Ge Ge Ti Ge Ge Ti Ge Ge Ti Ge Ge Ti Ge Ge Ti Ge Ge Ti Ge Ge Ti Ge Ge Ti Ge Ge Ti Ge Ge Ti Ge Ge Ti Ge", "substrate_atoms": 64, "positions_from_the_learned_potential_A": [[-4.82, -2.77, 8.27], [-3.98, 1.55, 7.34], [-3.87, -1.43, 7.31], [-1.58, -0.01, 7.39], [-6.54, -2.77, 7.34], [-1.64, 2.71, 7.35], [-6.69, -0.12, 7.28], [-4.73, 2.85, 8.41], [-7.42, -1.48, 8.41], [-3.24, -0.09, 9.6], [-3.23, 2.85, 9.6], [-5.67, 1.36, 9.47], [-8.12, 0.01, 9.49], [-5.7, -1.44, 9.48], [-8.09, -2.79, 9.63], [-4.82, 0.01, 10.73], [-0.03, -0.01, 10.77], [-1.61, 0.08, 11.87], [-3.99, 1.35, 11.87], [-1.69, 2.77, 11.87], [-6.47, 0.08, 11.87], [-6.42, -2.85, 11.87], [-4.12, -1.43, 11.87], [-2.43, 1.4, 12.99], [-4.86, -2.81, 12.99], [-3.25, 2.73, 14.1], [-0.87, 1.45, 14.1], [-3.17, 0.03, 14.1], [-5.68, -1.48, 14.1], [-5.73, 1.45, 14.1], [-8.02, 0.03, 14.1], [-2.43, -1.4, 15.24], [-7.29, -1.4, 15.24], [-8.9, -1.32, 16.38], [-1.56, -0.05, 16.38], [-6.55, -2.84, 16.38], [-4.04, -1.32, 16.38], [-6.42, -0.05, 16.38], [-4.12, 1.37, 16.38], [-7.29, -4.21, 17.49], [-4.86, 0.0, 17.49], [-0.83, 1.34, 18.58], [-8.14, 0.02, 18.59], [-3.21, 2.85, 18.62], [-5.65, 1.32, 18.65], [-3.32, 0.04, 18.66], [-5.61, -1.33, 18.64], [-2.4, 1.4, 19.73], [-7.31, 1.39, 19.69], [-6.55, -2.63, 20.69], [-1.84, 2.93, 20.8], [-6.59, 0.32, 21.17], [-4.08, 1.31, 21.13], [-4.03, -1.32, 20.92], [-1.62, 0.5, 21.28], [-7.64, -1.67, 21.94], [-4.87, 2.76, 22.15], [-8.56, -0.38, 23.29], [-5.99, -1.63, 23.1], [-0.98, 1.13, 24.11], [-3.46, -0.22, 23.36], [-3.72, 2.64, 23.84], [-5.84, 0.79, 24.06], [-5.08, -0.17, 22.13], [-1.19, 1.23, 37.52], [-7.28, -0.87, 36.73], [-2.42, 3.33, 36.19], [-6.07, -2.98, 35.52], [-1.21, 1.24, 34.63], [-7.28, -0.87, 33.95], [-2.42, 3.34, 33.27], [-6.07, -2.97, 32.53], [-1.21, 1.24, 31.79], [-7.28, -0.86, 31.07], [-2.42, 3.34, 30.34], [-6.07, -2.98, 29.61], [-1.21, 1.24, 28.89], [-7.28, -0.87, 28.21], [-2.44, 3.34, 27.3], [-6.09, -2.86, 26.74], [-1.21, 1.21, 25.89], [-8.19, -0.49, 25.1], [-6.04, 1.23, 37.52], [-2.42, -0.87, 36.73], [-4.85, -0.87, 36.19], [-3.64, 1.23, 35.52], [-6.06, 1.24, 34.63], [-2.42, -0.87, 33.95], [-4.85, -0.87, 33.27], [-3.64, 1.24, 32.53], [-6.06, 1.24, 31.79], [-2.42, -0.86, 31.07], [-4.85, -0.87, 30.31], [-3.64, 1.24, 29.58], [-6.07, 1.24, 28.87], [-2.41, -0.87, 28.25], [-4.81, -0.85, 27.31], [-3.65, 1.25, 26.67], [-6.09, 1.13, 25.87], [-2.53, -0.89, 25.21]], "relaxed_positions_A": [[-4.82, -2.77, 8.27], [-3.98, 1.55, 7.34], [-3.87, -1.43, 7.31], [-1.58, -0.01, 7.39], [-6.54, -2.77, 7.34], [-1.64, 2.71, 7.35], [-6.69, -0.12, 7.28], [-4.73, 2.85, 8.41], [-7.42, -1.48, 8.41], [-3.24, -0.09, 9.6], [-3.23, 2.85, 9.6], [-5.67, 1.36, 9.47], [-8.12, 0.01, 9.49], [-5.7, -1.44, 9.48], [-8.09, -2.79, 9.63], [-4.82, 0.01, 10.73], [-0.03, -0.01, 10.77], [-1.61, 0.08, 11.87], [-3.99, 1.35, 11.87], [-1.69, 2.77, 11.87], [-6.47, 0.08, 11.87], [-6.42, -2.85, 11.87], [-4.12, -1.43, 11.87], [-2.43, 1.4, 12.99], [-4.86, -2.81, 12.99], [-3.25, 2.73, 14.1], [-0.87, 1.45, 14.1], [-3.17, 0.03, 14.1], [-5.68, -1.48, 14.1], [-5.73, 1.45, 14.1], [-8.02, 0.03, 14.1], [-2.43, -1.4, 15.24], [-7.29, -1.4, 15.24], [-8.9, -1.32, 16.38], [-1.56, -0.05, 16.38], [-6.55, -2.84, 16.38], [-4.04, -1.32, 16.38], [-6.42, -0.05, 16.38], [-4.12, 1.37, 16.38], [-7.29, -4.21, 17.49], [-4.86, 0.0, 17.49], [-0.84, 1.33, 18.56], [-8.14, 0.04, 18.57], [-3.19, 2.84, 18.6], [-5.66, 1.32, 18.63], [-3.32, 0.04, 18.64], [-5.6, -1.34, 18.62], [-2.41, 1.38, 19.78], [-7.3, 1.4, 19.74], [-6.55, -2.7, 20.68], [-1.78, 2.9, 20.79], [-6.51, 0.3, 21.12], [-4.06, 1.3, 21.15], [-4.05, -1.33, 20.95], [-1.61, 0.39, 21.18], [-7.58, -1.65, 21.94], [-4.89, 2.73, 22.19], [-8.48, -0.31, 23.24], [-5.94, -1.69, 23.09], [-0.98, 1.18, 24.07], [-3.45, -0.24, 23.41], [-3.67, 2.61, 23.81], [-5.89, 0.65, 24.15], [-5.06, -0.16, 22.21], [-1.05, 1.2, 37.62], [-7.14, -0.9, 36.83], [-2.28, 3.3, 36.28], [-5.93, -3.01, 35.62], [-1.07, 1.2, 34.73], [-7.14, -0.9, 34.05], [-2.28, 3.31, 33.36], [-5.93, -3.0, 32.62], [-1.07, 1.21, 31.89], [-7.14, -0.9, 31.16], [-2.29, 3.32, 30.4], [-5.92, -3.01, 29.68], [-1.07, 1.23, 28.97], [-7.13, -0.89, 28.22], [-2.34, 3.33, 27.52], [-5.96, -2.86, 26.77], [-1.09, 1.21, 25.87], [-8.53, -0.45, 25.06], [-5.91, 1.2, 37.62], [-2.28, -0.9, 36.83], [-4.71, -0.91, 36.28], [-3.5, 1.2, 35.62], [-5.93, 1.2, 34.73], [-2.28, -0.9, 34.05], [-4.71, -0.9, 33.36], [-3.5, 1.21, 32.62], [-5.93, 1.21, 31.89], [-2.28, -0.9, 31.16], [-4.7, -0.9, 30.37], [-3.5, 1.2, 29.7], [-5.93, 1.18, 28.94], [-2.28, -0.9, 28.42], [-4.63, -0.88, 27.34], [-3.52, 1.28, 26.7], [-5.96, 1.06, 25.94], [-2.42, -0.93, 25.27]], "largest_force_eV_per_A": 0.039}, "notes_on_the_results": {"warnings": ["Alone, the slab of MgPdF₆ has states deep in its gap, as a face that isn't fully reconstructed does. Its bare levels, the dipole and the work may therefore be far from a real surface's, and so may the line-up where the crystals hardly bond.", "The joined cell has rearranged, moving an atom of Mg in MgPdF₆ by 2.1 Å and an atom of Ge in TiGe₂ by 1.5 Å, and another search could end elsewhere.", "The crystals have begun to react or mix, and the values include that. These atoms have lost at least half of their shortest bonds to their own crystal, and are bonded to the other: 2 F of MgPdF₆ (from Pd to Ti).", "Alone, the slab of MgPdF₆ has rearranged, moving an atom of Mg by 2.0 Å, much as in the joined cell. Its bare levels are that slab's, and the work is measured against it."]}, "run_times": ["structure search with the learned potential PET-MAD and D3 (100 atoms): 348 s on 16 vCPUs (AMD EPYC).", "r²SCAN+rVV10 potentials and edges of a bulk crystal in our DFT code (8 atoms): 14 s on 16 vCPUs (Intel Xeon).", "HSE06 band edges of a bulk crystal in our DFT code (8 atoms): 21 s on 16 vCPUs (Intel Xeon).", "r²SCAN+rVV10 relaxation of a slab in our DFT code, 3 runs (36 to 100 atoms): 63 to 893 s each on 16 vCPUs (AMD EPYC).", "r²SCAN+rVV10 single point of a slab in our DFT code, 3 runs (36 to 100 atoms): 34 to 532 s each on 16 vCPUs (AMD EPYC, Intel Xeon)."]}